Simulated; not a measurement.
{"material": "I-42d MgGeAs₂(001) on P-43m Cu₃TaTe₄(100)", "family": "junctions of semiconductors and insulators", "design": {"substrate": "Cu3TaTe4", "film": "MgGeAs2", "fit": 1}, "method": "One abrupt interface between two stoichiometric slabs in vacuum, at 0 K, with the film strained to the substrate. Indices are on the axes of each space group's standard setting. Each crystal was relaxed beforehand in r²SCAN+rVV10 in VASP. The learned potential PET-MAD ranked its faces and endings, and with D3 chose the arrangement, and but for magnetic metals and some other magnets set the film's thinning and inner displacements and each slab's far face, which DFT holds as they are. r²SCAN+rVV10 in our DFT code (PAW, 480 eV, dipole correction) relaxed up to 6 Å on each side of the interface, and the same atoms of each slab alone, for up to three pairs of endings. The values are those of the pair with the highest work of separation less the cost of its two cuts, which is the potential's less what the bare slabs gain in DFT. Band edges are those of the unstrained bulk crystals in HSE06, plus any spin–orbit shift from r²SCAN in VASP, lined up by the atoms' potentials in each slab's middle, and followed to the interface along any field there.", "check_against_measurements": {"summary": "The valence offsets were compared with published measurements on 103 pairs, whatever face was measured, and the conduction offsets on 40, many of them derived from measured gaps. They were 0.91 and 0.93 eV off (root mean square). Half of the valence offsets were within 0.38 eV, but 19 missed by over 1 eV, and the worst by 3.9 eV. Sorted afterwards, those with a face that is said to be made neutral by a partly filled plane, or with a warning of a field, did no better than predicting no change, and those with a gap of over 6 eV were about 1.2 eV off. The work and the dipole are unchecked. About a fifth of the library was added after this comparison: most of its magnets, ordered alloys and semimetals, every crystal of over 24 atoms, and those with Pr, Nd or a noble gas.", "properties": {"valence offset": {"bar": "missed, with a mean error in a change of 0.92 eV, against a bar of 0.35 and 1.76 for predicting no change", "least_change_taken_as_resolved": "0.95 eV"}, "conduction offset": {"bar": "missed, with a mean error in a change of 0.70 eV, against a bar of 0.35 and 1.42 for predicting no change", "least_change_taken_as_resolved": "0.95 eV"}}}, "known_limit": "Our DFT code often warns that a k-mesh, which is shifted off Γ, lacks the crystal's symmetry. For 107 bulk crystals with that warning, the HSE06 gaps were within 0.1 eV of VASP's. Its effect on the slabs is untested.", "warnings": ["Nothing tests how far the two crystals would react in time, or whether this interface could be grown. Other faces, endings or oxygen contents can give very different values."], "caution": "Some of these results are doubtful; see the notes after them.", "substrate": {"formula": "Cu3TaTe4", "space_group": "P-43m", "lattice_lengths_A": [5.907, 5.907, 5.907], "face": "(100)", "cells_in_the_ending": 2, "outer_planes_before_relaxing": "Cu, Te₄ at 1.4 Å, Cu₄Ta₂ at 3.0 Å", "on_the_relaxed_bare_face": "each element's outermost atom lies at a depth of 0.0 Å for Cu, 1.0 Å for Te and 2.6 Å for Ta", "hse06_gap_eV": 1.63, "r2scan_rvv10_gap_without_spin_orbit_coupling_eV": 1.26, "spin_orbit_coupling_included": true, "bare_ionisation_energy_eV": 4.78, "bare_electron_affinity_eV": 3.14}, "film": {"formula": "MgGeAs2", "space_group": "I-42d", "lattice_lengths_A": [5.944, 5.944, 11.071], "face": "(001)", "cells_in_the_ending": 1, "outer_planes_before_relaxing": "As, MgGe at 1.4 Å, As₂ at 2.8 Å (the cut goes through a plane of As₂, and leaves it partly filled, with As)", "on_the_relaxed_bare_face": "each element's outermost atom lies at a depth of 0.0 Å for As, 0.4 Å for Ge and 0.5 Å for Mg", "note": "The lattice lengths are the unstrained crystal's, and the bare levels the strained film's.", "hse06_gap_eV": 1.51, "r2scan_rvv10_gap_without_spin_orbit_coupling_eV": 1.25, "spin_orbit_coupling_included": true, "bare_ionisation_energy_eV": 5.11, "bare_electron_affinity_eV": 3.6}, "fit": "2 cells of MgGeAs₂(001) on 2 of Cu₃TaTe₄(100), with [010] along [001], in 69.8 Å² and 128 atoms; the film is strained by −0.6% and −0.6% in the plane and +0.9% along its normal", "values": {"valence_offset_eV": -0.07, "conduction_offset_eV": -0.19, "work_of_separation_J_per_m2": 0.7, "shortest_distance_across_A": 2.48, "interface_dipole_eV": 0.27, "alignment": "between types I and II, as the two valence edges are nearly level"}, "standard_errors": {}, "definitions": {"valence_offset_eV": "The film's valence edge less the substrate's.", "conduction_offset_eV": "The film's conduction edge less the substrate's.", "work_of_separation_J_per_m2": "The energy to part the interface into two relaxed slabs, with the film still strained.", "shortest_distance_across_A": "The shortest distance between an atom of the substrate and one of the film.", "interface_dipole_eV": "How far joining raises the film's levels against the substrate's, from where a common vacuum level puts them."}, "search": ["the learned potential PET-MAD, with D3's dispersion, relaxed 32 placings, and has a work of separation of 0.77 J/m² for this one", "Cu₃TaTe₄(100) is made neutral by a partly filled outer plane, and ends, before relaxing and in 2 cells of its face, in Cu, Te₄ at 1.4 Å, Cu₄Ta₂ at 3.0 Å", "MgGeAs₂ ends, before relaxing and in one cell of its face, in As, MgGe at 1.4 Å, As₂ at 2.8 Å (the cut goes through a plane of As₂, and leaves it partly filled, with As)"], "other_endings": [], "bonding": "shortest distance across 2.48 Å (As–Cu, the film's atom first); contacts within 1.17 times their covalent radii and 0.7 Å of both atoms' shortest: As–Cu 1.4 per nm² at 2.48 Å, Ge–Cu 1.4 per nm² at 2.55 Å, Mg–Te 1.4 per nm² at 2.91 Å", "structure": {"cell_A": [[0.0, 5.907, 0.0], [-11.815, 0.0, 0.0], [0.0, 0.0, 60.48]], "symbols": "Cu Te Te Te Te Cu Cu Ta Cu Cu Ta Te Te Te Te Cu Cu Te Te Te Te Cu Cu Ta Cu Cu Ta Te Te Te Te Cu Cu Te Te Te Te Cu Cu Ta Cu Cu Ta Te Te Te Te Cu Cu Te Te Te Te Cu Cu Ta Cu Cu Ta Te Te Te Te Cu As Mg Ge As As Mg Ge As As Mg Ge As As Mg Ge As As Mg Ge As As Mg Ge As As Mg Ge As As Mg Ge As As Mg Ge As As Mg Ge As As Mg Ge As As Mg Ge As As Mg Ge As As Mg Ge As As Mg Ge As As Mg Ge As", "substrate_atoms": 64, "positions_from_the_learned_potential_A": [[-2.96, 2.95, 7.06], [-1.37, 4.52, 8.13], [-4.54, 1.39, 8.13], [-7.37, 4.46, 8.09], [-10.35, 1.45, 8.08], [-11.8, 2.9, 9.65], [-2.96, 5.91, 9.65], [-2.96, 2.95, 9.69], [-5.93, 3.0, 9.65], [-8.87, 5.91, 9.64], [-8.86, 2.95, 9.62], [-4.49, 4.49, 11.19], [-1.43, 1.41, 11.19], [-10.4, 4.48, 11.18], [-7.33, 1.42, 11.18], [-2.95, 2.95, 12.6], [-8.86, 2.95, 12.6], [-1.42, 4.48, 14.02], [-4.48, 1.42, 14.02], [-7.33, 4.48, 14.02], [-10.39, 1.42, 14.02], [0.0, 2.95, 15.55], [-2.95, 0.0, 15.55], [-2.95, 2.95, 15.55], [-5.91, 2.95, 15.55], [-8.86, 0.0, 15.55], [-8.86, 2.95, 15.55], [-4.48, 4.48, 17.08], [-1.42, 1.42, 17.08], [-10.39, 4.48, 17.08], [-7.33, 1.42, 17.08], [-2.95, 2.95, 18.51], [-8.86, 2.95, 18.51], [-1.42, 4.48, 19.93], [-4.48, 1.42, 19.93], [-7.33, 4.48, 19.93], [-10.39, 1.42, 19.93], [0.0, 2.95, 21.46], [-2.95, 0.0, 21.46], [-2.95, 2.95, 21.46], [-5.91, 2.95, 21.46], [-8.86, 0.0, 21.46], [-8.86, 2.95, 21.46], [-4.48, 4.48, 22.99], [-1.42, 1.42, 22.99], [-10.39, 4.48, 22.99], [-7.33, 1.42, 22.99], [-2.95, 2.95, 24.41], [-8.86, 2.95, 24.41], [-1.39, 4.46, 25.82], [-4.46, 1.38, 25.79], [-7.37, 4.51, 25.84], [-10.38, 1.42, 25.86], [-11.78, 2.97, 27.39], [-2.9, 5.9, 27.34], [-2.93, 2.91, 27.33], [-5.9, 2.94, 27.26], [-8.88, 0.01, 27.42], [-8.86, 2.96, 27.39], [-4.49, 4.45, 28.79], [-1.41, 1.43, 28.89], [-10.38, 4.46, 28.99], [-7.27, 1.44, 28.86], [-8.52, 3.21, 30.29], [-3.97, 2.69, 53.42], [-3.23, 4.76, 52.09], [-11.32, 2.34, 51.71], [-4.51, 0.47, 50.51], [-1.3, 3.57, 50.63], [-2.84, 2.0, 49.18], [-11.78, 4.94, 49.1], [-1.41, 0.37, 47.73], [-4.37, 3.61, 47.73], [-11.76, 1.99, 46.34], [-2.9, 4.94, 46.34], [-1.56, 3.47, 44.94], [-4.23, 0.51, 44.94], [-11.75, 4.94, 43.55], [-2.89, 1.98, 43.55], [-4.37, 3.32, 42.15], [-1.42, 0.65, 42.15], [-2.89, 4.94, 40.75], [-11.76, 1.99, 40.75], [-4.51, 0.51, 39.36], [-1.28, 3.47, 39.36], [-2.89, 1.99, 37.96], [-11.75, 4.94, 37.96], [-1.38, 0.41, 36.61], [-4.38, 3.57, 36.58], [-11.67, 1.97, 35.2], [-2.82, 4.92, 35.31], [-1.59, 3.37, 33.89], [-4.23, 0.27, 33.76], [-0.6, 5.4, 32.64], [-3.54, 2.55, 32.73], [-2.81, 0.55, 31.61], [-9.88, 2.69, 53.42], [-9.13, 4.76, 52.09], [-5.41, 2.34, 51.71], [-10.42, 0.47, 50.51], [-7.2, 3.57, 50.63], [-8.75, 2.0, 49.18], [-5.87, 4.94, 49.1], [-7.32, 0.37, 47.73], [-10.28, 3.61, 47.73], [-5.85, 1.99, 46.34], [-8.8, 4.94, 46.34], [-7.47, 3.47, 44.94], [-10.14, 0.51, 44.94], [-5.85, 4.94, 43.55], [-8.8, 1.98, 43.55], [-10.28, 3.32, 42.15], [-7.32, 0.65, 42.15], [-8.8, 4.94, 40.75], [-5.85, 1.99, 40.75], [-10.42, 0.51, 39.36], [-7.18, 3.47, 39.36], [-8.8, 1.99, 37.96], [-5.85, 4.94, 37.96], [-7.31, 0.4, 36.45], [-10.27, 3.6, 36.61], [-5.8, 2.08, 34.96], [-8.87, 4.89, 35.13], [-7.63, 3.39, 33.6], [-10.24, 0.44, 33.7], [-4.91, 4.67, 31.63], [-8.7, 1.46, 32.12], [-7.49, 4.93, 31.7]], "relaxed_positions_A": [[-2.96, 2.95, 7.06], [-1.37, 4.52, 8.13], [-4.54, 1.39, 8.13], [-7.37, 4.46, 8.09], [-10.35, 1.45, 8.08], [-11.8, 2.9, 9.65], [-2.96, 5.91, 9.65], [-2.96, 2.95, 9.69], [-5.93, 3.0, 9.65], [-8.87, 5.91, 9.64], [-8.86, 2.95, 9.62], [-4.49, 4.49, 11.19], [-1.43, 1.41, 11.19], [-10.4, 4.48, 11.18], [-7.33, 1.42, 11.18], [-2.95, 2.95, 12.6], [-8.86, 2.95, 12.6], [-1.42, 4.48, 14.02], [-4.48, 1.42, 14.02], [-7.33, 4.48, 14.02], [-10.39, 1.42, 14.02], [0.0, 2.95, 15.55], [-2.95, 0.0, 15.55], [-2.95, 2.95, 15.55], [-5.91, 2.95, 15.55], [-8.86, 0.0, 15.55], [-8.86, 2.95, 15.55], [-4.48, 4.48, 17.08], [-1.42, 1.42, 17.08], [-10.39, 4.48, 17.08], [-7.33, 1.42, 17.08], [-2.95, 2.95, 18.51], [-8.86, 2.95, 18.51], [-1.42, 4.48, 19.93], [-4.48, 1.42, 19.93], [-7.33, 4.48, 19.93], [-10.39, 1.42, 19.93], [0.0, 2.95, 21.46], [-2.95, 0.0, 21.46], [-2.95, 2.95, 21.46], [-5.91, 2.95, 21.46], [-8.86, 0.0, 21.46], [-8.86, 2.95, 21.46], [-4.48, 4.48, 22.99], [-1.42, 1.42, 22.99], [-10.39, 4.48, 22.99], [-7.33, 1.42, 22.99], [-2.95, 2.95, 24.41], [-8.86, 2.95, 24.41], [-1.4, 4.47, 25.82], [-4.46, 1.39, 25.79], [-7.36, 4.52, 25.83], [-10.37, 1.42, 25.86], [-11.78, 2.96, 27.37], [-2.91, 5.9, 27.34], [-2.93, 2.92, 27.34], [-5.89, 2.95, 27.25], [-8.86, 0.01, 27.43], [-8.85, 2.97, 27.38], [-4.48, 4.45, 28.8], [-1.42, 1.43, 28.88], [-10.39, 4.47, 28.97], [-7.25, 1.48, 28.87], [-8.56, 3.21, 30.29], [-3.97, 2.69, 53.43], [-3.23, 4.76, 52.1], [-11.32, 2.33, 51.72], [-4.51, 0.46, 50.52], [-1.3, 3.56, 50.64], [-2.84, 1.99, 49.19], [-11.78, 4.94, 49.11], [-1.42, 0.36, 47.75], [-4.37, 3.6, 47.75], [-11.76, 1.99, 46.35], [-2.9, 4.94, 46.35], [-1.56, 3.46, 44.95], [-4.23, 0.51, 44.95], [-11.76, 4.94, 43.56], [-2.89, 1.98, 43.56], [-4.37, 3.32, 42.16], [-1.42, 0.65, 42.16], [-2.9, 4.94, 40.77], [-11.76, 1.99, 40.77], [-4.52, 0.51, 39.37], [-1.28, 3.46, 39.37], [-2.89, 1.98, 37.98], [-11.75, 4.93, 37.98], [-1.38, 0.41, 36.64], [-4.37, 3.58, 36.59], [-11.67, 1.96, 35.22], [-2.81, 4.92, 35.31], [-1.59, 3.36, 33.9], [-4.24, 0.29, 33.77], [-0.62, 5.38, 32.62], [-3.53, 2.56, 32.7], [-2.83, 0.54, 31.6], [-9.88, 2.69, 53.43], [-9.13, 4.76, 52.1], [-5.41, 2.33, 51.72], [-10.42, 0.46, 50.52], [-7.2, 3.56, 50.64], [-8.75, 1.99, 49.19], [-5.87, 4.94, 49.11], [-7.32, 0.36, 47.75], [-10.28, 3.6, 47.75], [-5.85, 1.99, 46.35], [-8.8, 4.94, 46.35], [-7.47, 3.46, 44.95], [-10.14, 0.51, 44.95], [-5.85, 4.94, 43.56], [-8.8, 1.98, 43.56], [-10.28, 3.32, 42.16], [-7.32, 0.65, 42.16], [-8.8, 4.94, 40.77], [-5.85, 1.99, 40.77], [-10.42, 0.51, 39.37], [-7.18, 3.46, 39.37], [-8.8, 1.98, 37.98], [-5.85, 4.93, 37.98], [-7.32, 0.39, 36.45], [-10.27, 3.59, 36.63], [-5.82, 2.09, 34.99], [-8.89, 4.88, 35.13], [-7.64, 3.37, 33.59], [-10.28, 0.41, 33.71], [-4.95, 4.7, 31.66], [-8.74, 1.46, 32.12], [-7.52, 4.95, 31.71]], "largest_force_eV_per_A": 0.033}, "notes_on_the_results": {"warnings": ["Cu₃TaTe₄'s bare levels, and so the dipole, are those of its partly filled plane, and may be far from a real surface's. So may the line-up, where the crystals hardly bond.", "MgGeAs₂'s bare levels, and so the dipole, are those of its partly filled plane, and may be far from a real surface's. So may the line-up, where the crystals hardly bond.", "The joined cell has rearranged, moving an atom of As in MgGeAs₂ by 1.8 Å, and another search could end elsewhere.", "Alone, the slab of MgGeAs₂ has rearranged, moving an atom of As by 1.7 Å, much as in the joined cell. Its bare levels are that slab's, and the work is measured against it."]}, "run_times": ["structure search with the learned potential PET-MAD and D3 (128 atoms): 260 s on 16 vCPUs (AMD EPYC).", "r²SCAN+rVV10 potentials and edges of a bulk crystal in our DFT code, 2 runs (8 atoms): 6 to 8 s each on 16 vCPUs (AMD EPYC).", "HSE06 band edges of a bulk crystal in our DFT code, 2 runs (8 atoms): 18 to 21 s each on 16 vCPUs (AMD EPYC).", "r²SCAN+rVV10 relaxation of a slab in our DFT code, 3 runs (64 to 128 atoms): 46 to 504 s each on 16 vCPUs (AMD EPYC).", "r²SCAN+rVV10 single point of a slab in our DFT code, 3 runs (64 to 128 atoms): 41 to 229 s each on 16 vCPUs (AMD EPYC)."]}